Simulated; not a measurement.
{"material": "R-3c Ti₂O₃(0001) on I-42d CuBS₂(103)", "family": "metals on semiconductors and insulators", "design": {"substrate": "CuBS2", "film": "Ti2O3", "fit": 1}, "method": "One abrupt interface between two stoichiometric slabs in vacuum, at 0 K, with the film strained to the substrate. Indices are on the axes of each space group's standard setting. Each crystal was relaxed beforehand in r²SCAN+rVV10 in VASP. The learned potential PET-MAD ranked its faces and endings, and with D3 chose the arrangement, and but for magnetic metals and some other magnets set the film's thinning and inner displacements and each slab's far face, which DFT holds as they are. r²SCAN+rVV10 in our DFT code (PAW, 480 eV, dipole correction) relaxed up to 6 Å on each side of the interface, and the same atoms of each slab alone, for up to three pairs of endings. The values are those of the pair with the highest work of separation less the cost of its two cuts, which is the potential's less what the bare slabs gain in DFT. Band edges are those of the unstrained bulk crystals in HSE06, plus any spin–orbit shift from r²SCAN in VASP, lined up by the atoms' potentials in each slab's middle, and followed to the interface along any field there.", "check_against_measurements": {"summary": "The barriers were compared with published measurements on 249 pairs, whatever face was measured and with a pair's two barriers related by its measured gap, and were 0.45 eV off for electrons and 0.53 for holes (root mean square), with the largest misses on wide gaps. Their differences between two substrates under one metal beat predicting none, though for electrons only narrowly without the gaps of over 5 eV, but those between two metals on one substrate didn't: they were 0.44 eV off against 0.38, though 70% of those measured at 0.2 eV or more had the right sign. The works were compared with those of 62 pairs, mostly from liquid drops on ceramics or glass and then raised by 28% (the median by which the solid metals' calculated surface energies exceed their liquids' measured surface tensions), and were 0.76 J/m² too high on average, most of all on nitrides, SiC and diamond, and their differences were worse than predicting none (1.04 against 0.54 J/m²). The dipole is unchecked. Where two metals' barriers were calculated to differ by 0.65 eV or more, the measured difference was typically a third of that, so a ranking of metals is the calculation's, and may not hold in real contacts. The 25 electron barriers that were calculated at 0.6 eV or less, with 1.5 eV or more for holes, were 0.5 eV too low on average. About a fifth of the library was added after this comparison: most of its magnets, ordered alloys and semimetals, every crystal of over 24 atoms, and those with Pr, Nd or a noble gas. Eleven electron barriers with those metals, seven of them Cr's, were then 0.77 eV off, or 0.43 without Cr on BN, which was 2.2 eV too low. Three more were stopped unfinished.", "properties": {"electron barrier": {"bar": "missed, with an error in a change of substrate of 0.63 eV, against a bar of 0.40 and 1.31 for predicting no change", "least_change_taken_as_resolved": "0.65 eV"}, "hole barrier": {"bar": "missed, with an error in a change of substrate of 0.80 eV, against a bar of 0.40 and 1.71 for predicting no change", "least_change_taken_as_resolved": "0.8 eV"}}, "failed": {"a barrier's change between two metals on one substrate": "an error of 0.44 eV, against a bar of 0.40 and 0.38 for predicting no change", "work of separation": "an error in a change of 1.04 J/m², against a bar of 0.45 and 0.54 for predicting no change"}}, "known_limit": "Against measurements of liquid metals on crystals with a gap, this method's works of separation did worse than predicting no change. They are those of ideal, clean faces, and can be many times the measured ones, above all on diamond, SiC and nitrides. Our DFT code often warns that a k-mesh, which is shifted off Γ, lacks the crystal's symmetry. For 107 bulk crystals with that warning, the HSE06 gaps were within 0.1 eV of VASP's. Its effect on the slabs is untested.", "warnings": ["Nothing tests how far the two crystals would react in time, or whether this interface could be grown. Other faces, endings or oxygen contents can give very different values."], "caution": "Some of these results are doubtful; see the notes after them.", "substrate": {"formula": "CuBS2", "space_group": "I-42d", "lattice_lengths_A": [4.974, 4.974, 9.012], "face": "(103)", "cells_in_the_ending": 1, "outer_planes_before_relaxing": "Cu, S at 0.3 Å, CuS at 0.7 Å, B at 1.3 Å", "on_the_relaxed_bare_face": "each element's outermost atom lies at a depth of 0.0 Å for S, 0.3 Å for Cu and 1.5 Å for B", "hse06_gap_eV": 2.74, "r2scan_rvv10_gap_without_spin_orbit_coupling_eV": 1.91, "spin_orbit_coupling_included": true, "bare_ionisation_energy_eV": 6.07, "bare_electron_affinity_eV": 3.34}, "film": {"formula": "Ti2O3", "space_group": "R-3c", "lattice_lengths_A": [5.09, 5.09, 13.769], "face": "(0001)", "cells_in_the_ending": 1, "outer_planes_before_relaxing": "Ti, O₃ at 1.0 Å, Ti at 2.0 Å, Ti at 2.3 Å", "on_the_relaxed_bare_face": "each element's outermost atom lies at a depth of 0.0 Å for Ti and 0.5 Å for O", "note": "The lattice lengths are the unstrained crystal's, and the bare levels the strained film's.", "bare_work_function_eV": 3.52}, "fit": "4 cells of Ti₂O₃(0001) on 2 of CuBS₂(103), with [1-210] along [010], in 86.7 Å² and 232 atoms; the film is strained by −1.1% and −2.3% in the plane and +2.3% along its normal", "values": {"electron_barrier_eV": 1.42, "hole_barrier_eV": 1.32, "work_of_separation_J_per_m2": 1.67, "shortest_distance_across_A": 2.34, "interface_dipole_eV": -1.23}, "standard_errors": {}, "definitions": {"electron_barrier_eV": "The substrate's conduction edge less the Fermi level.", "hole_barrier_eV": "The Fermi level less the substrate's valence edge.", "work_of_separation_J_per_m2": "The energy to part the interface into two relaxed slabs, with the film still strained.", "shortest_distance_across_A": "The shortest distance between an atom of the substrate and one of the film.", "interface_dipole_eV": "How far joining raises the film's levels against the substrate's, from where a common vacuum level puts them."}, "search": ["the learned potential PET-MAD, with D3's dispersion, relaxed 64 placings of 2 pairs of endings, and has a work of separation of 1.76 J/m² for this one", "CuBS₂ ends, before relaxing and in one cell of its face, in Cu, S at 0.3 Å, CuS at 0.7 Å, B at 1.3 Å", "Ti₂O₃ ends, before relaxing and in one cell of its face, in Ti, O₃ at 1.0 Å, Ti at 2.0 Å, Ti at 2.3 Å"], "other_endings": ["in the same DFT with CuBS₂ ending in S, B at 0.5 Å, S at 0.8 Å, B at 1.1 Å, which ranks 0.23 J/m² behind: electron barrier 1.50 eV, hole barrier 1.24 eV, dipole −2.11 eV and work of separation 1.44 J/m², with a bare ionisation energy of 6.87 eV for CuBS₂ and Ti–S nearest across (its joined cell's furthest atom, of B, moved 0.84 Å)"], "bonding": "shortest distance across 2.34 Å (Ti–S, the film's atom first); contacts within 1.17 times their covalent radii and 0.7 Å of both atoms' shortest: Ti–S 4.6 per nm² at 2.34–2.53 Å, Ti–B 1.2 per nm² at 2.63 Å, Ti–Cu 3.5 per nm² at 2.63–2.85 Å", "structure": {"cell_A": [[4.974, 0.0, 0.0], [0.0, 17.433, 0.0], [0.0, 0.0, 46.08]], "symbols": "S B S B S Cu S Cu S B S B S Cu S Cu S B S B S Cu S Cu S B S B S Cu S Cu S B S B S Cu S Cu S B S B S Cu S Cu S B S B S Cu S Cu S B S B S Cu S Cu S B S B S Cu S Cu S B S B S Cu S Cu S B S B S Cu S Cu S B S B S Cu S Cu S B S B S Cu S Cu S B S B S Cu S Cu Ti O O O Ti Ti O O O Ti Ti O O O Ti Ti O O O Ti Ti O O O Ti Ti O O O Ti Ti O O O Ti Ti O O O Ti Ti O O O Ti Ti O O O Ti Ti O O O Ti Ti O O O Ti Ti O O O Ti Ti O O O Ti Ti O O O Ti Ti O O O Ti Ti O O O Ti Ti O O O Ti Ti O O O Ti Ti O O O Ti Ti O O O Ti Ti O O O Ti Ti O O O Ti Ti O O O Ti", "substrate_atoms": 112, "positions_from_the_learned_potential_A": [[1.22, 3.01, 6.86], [0.41, 1.85, 7.87], [0.95, 0.05, 7.66], [2.72, 7.38, 8.69], [3.72, 5.82, 8.57], [2.37, 3.89, 8.58], [4.02, 2.27, 9.1], [2.43, 0.67, 9.34], [1.14, 7.5, 9.58], [4.96, 5.95, 10.05], [1.0, 4.37, 10.35], [4.94, 2.75, 10.71], [1.23, 1.32, 11.15], [2.49, 8.13, 11.28], [3.99, 6.48, 11.66], [2.47, 4.86, 11.98], [3.72, 3.0, 12.18], [2.49, 1.57, 12.62], [0.98, 8.64, 12.94], [0.0, 6.99, 13.26], [1.24, 5.57, 13.72], [0.0, 3.69, 13.9], [1.51, 2.05, 14.22], [0.0, 0.4, 14.54], [3.73, 7.25, 14.73], [2.49, 5.82, 15.19], [3.47, 4.18, 15.51], [2.49, 2.53, 15.83], [3.73, 1.11, 16.29], [0.0, 7.95, 16.47], [1.51, 6.31, 16.79], [0.0, 4.66, 17.12], [1.24, 2.79, 17.3], [0.0, 1.37, 17.76], [3.47, 8.43, 18.08], [2.49, 6.79, 18.4], [3.73, 5.37, 18.86], [2.49, 3.49, 19.04], [4.01, 1.87, 19.36], [2.53, 0.19, 19.63], [1.24, 7.05, 19.87], [4.96, 5.63, 20.34], [1.0, 4.0, 20.69], [0.03, 2.35, 20.96], [1.29, 0.9, 21.34], [2.53, 7.77, 21.57], [3.96, 6.11, 21.95], [2.4, 4.49, 22.41], [3.74, 2.61, 22.45], [2.56, 1.12, 22.81], [1.1, 8.23, 23.22], [4.9, 6.73, 23.52], [1.1, 5.37, 24.2], [0.36, 3.32, 23.88], [1.47, 1.45, 24.33], [0.72, 16.51, 24.17], [3.7, 11.73, 6.86], [2.9, 10.56, 7.87], [3.44, 8.76, 7.66], [0.24, 16.1, 8.69], [1.23, 14.53, 8.57], [4.86, 12.61, 8.58], [1.53, 10.99, 9.1], [4.92, 9.39, 9.34], [3.63, 16.22, 9.58], [2.47, 14.67, 10.05], [3.49, 13.09, 10.35], [2.46, 11.47, 10.71], [3.72, 10.04, 11.15], [0.01, 16.85, 11.28], [1.51, 15.2, 11.66], [4.96, 13.58, 11.98], [1.23, 11.71, 12.18], [0.0, 10.28, 12.62], [3.47, 17.35, 12.94], [2.49, 15.7, 13.26], [3.73, 14.28, 13.72], [2.49, 12.41, 13.9], [3.99, 10.76, 14.22], [2.49, 9.12, 14.54], [1.24, 15.96, 14.73], [0.0, 14.54, 15.19], [0.98, 12.89, 15.51], [0.0, 11.25, 15.83], [1.24, 9.82, 16.29], [2.49, 16.67, 16.47], [3.99, 15.02, 16.79], [2.49, 13.38, 17.12], [3.73, 11.5, 17.3], [2.49, 10.08, 17.76], [0.98, 17.15, 18.08], [0.0, 15.5, 18.4], [1.24, 14.08, 18.86], [0.0, 12.21, 19.04], [1.52, 10.58, 19.37], [0.03, 8.92, 19.64], [3.72, 15.75, 19.87], [2.47, 14.34, 20.33], [3.49, 12.71, 20.69], [2.51, 11.07, 20.97], [3.78, 9.63, 21.36], [0.02, 16.48, 21.58], [1.46, 14.8, 21.93], [4.81, 13.25, 22.47], [1.23, 11.35, 22.46], [0.06, 9.85, 22.83], [3.54, 16.92, 23.23], [2.35, 15.42, 23.52], [3.53, 14.06, 24.23], [2.91, 11.97, 23.85], [4.06, 10.14, 24.45], [3.29, 7.82, 24.26], [2.42, 7.78, 39.22], [4.12, 7.73, 38.64], [1.54, 6.31, 38.65], [4.1, 4.92, 38.66], [4.9, 9.23, 37.57], [4.91, 6.3, 37.45], [0.71, 7.8, 36.33], [3.28, 9.24, 36.32], [3.25, 6.25, 36.31], [2.42, 7.76, 35.28], [4.9, 9.21, 35.02], [1.63, 9.13, 33.97], [3.99, 7.75, 33.97], [1.63, 6.38, 33.97], [4.9, 6.3, 32.94], [2.42, 7.76, 32.65], [0.71, 4.93, 31.62], [3.32, 6.3, 31.62], [0.71, 7.67, 31.62], [4.91, 9.21, 30.58], [4.89, 6.32, 30.31], [1.66, 6.27, 29.32], [1.54, 9.15, 29.3], [4.11, 7.83, 29.26], [2.43, 7.67, 28.15], [4.97, 9.22, 28.02], [3.29, 6.32, 26.93], [0.83, 7.74, 26.92], [3.22, 9.17, 27.11], [4.94, 6.37, 26.07], [4.91, 3.42, 39.22], [1.64, 3.37, 38.64], [4.03, 1.95, 38.65], [1.61, 0.56, 38.66], [2.42, 4.87, 37.57], [2.42, 1.95, 37.45], [3.2, 3.44, 36.33], [0.8, 4.88, 36.32], [0.76, 1.89, 36.31], [4.91, 3.4, 35.28], [2.41, 4.85, 35.02], [4.12, 4.77, 33.97], [1.51, 3.4, 33.97], [4.12, 2.03, 33.97], [2.41, 1.94, 32.94], [4.9, 3.4, 32.65], [3.2, 0.57, 31.62], [0.84, 1.94, 31.62], [3.2, 3.31, 31.62], [2.4, 4.84, 30.6], [2.4, 1.94, 30.3], [4.12, 1.89, 29.27], [3.98, 4.81, 29.32], [1.6, 3.49, 29.28], [4.87, 3.46, 28.19], [2.4, 4.92, 27.99], [0.74, 1.99, 27.14], [3.29, 3.42, 26.92], [0.65, 4.87, 27.1], [2.39, 1.92, 26.41], [2.42, 16.49, 39.22], [4.12, 16.45, 38.64], [1.54, 15.03, 38.65], [4.1, 13.64, 38.66], [4.9, 0.52, 37.57], [4.91, 15.02, 37.45], [0.71, 16.52, 36.33], [3.28, 0.53, 36.32], [3.25, 14.97, 36.31], [2.42, 16.47, 35.28], [4.9, 0.49, 35.02], [1.63, 0.41, 33.97], [3.99, 16.47, 33.97], [1.63, 15.1, 33.97], [4.9, 15.01, 32.94], [2.42, 16.47, 32.65], [0.71, 13.65, 31.62], [3.32, 15.02, 31.62], [0.71, 16.39, 31.62], [4.91, 0.49, 30.59], [4.89, 15.01, 30.31], [1.65, 14.95, 29.29], [1.54, 0.44, 29.3], [4.07, 16.54, 29.31], [2.39, 16.41, 28.15], [4.92, 0.42, 28.04], [3.34, 15.09, 27.04], [0.76, 16.41, 26.99], [3.22, 0.44, 27.0], [4.93, 14.93, 26.12], [4.91, 12.13, 39.22], [1.64, 12.09, 38.64], [4.03, 10.67, 38.65], [1.61, 9.28, 38.66], [2.42, 13.59, 37.57], [2.42, 10.66, 37.45], [3.2, 12.16, 36.33], [0.8, 13.6, 36.32], [0.76, 10.61, 36.31], [4.91, 12.11, 35.28], [2.41, 13.57, 35.02], [4.12, 13.48, 33.97], [1.51, 12.11, 33.97], [4.12, 10.74, 33.97], [2.41, 10.66, 32.94], [4.9, 12.12, 32.65], [3.2, 9.29, 31.62], [0.84, 10.66, 31.62], [3.2, 12.03, 31.62], [2.43, 13.56, 30.58], [2.43, 10.64, 30.3], [4.18, 10.62, 29.29], [4.05, 13.51, 29.28], [1.63, 12.19, 29.29], [0.0, 12.09, 28.15], [2.46, 13.59, 28.01], [0.88, 10.7, 27.0], [3.33, 12.07, 27.03], [0.79, 13.51, 26.91], [2.56, 10.64, 26.25]], "relaxed_positions_A": [[1.22, 3.01, 6.86], [0.41, 1.85, 7.87], [0.95, 0.05, 7.66], [2.72, 7.38, 8.69], [3.72, 5.82, 8.57], [2.37, 3.89, 8.58], [4.02, 2.27, 9.1], [2.43, 0.67, 9.34], [1.14, 7.5, 9.58], [4.96, 5.95, 10.05], [1.0, 4.37, 10.35], [4.94, 2.75, 10.71], [1.23, 1.32, 11.15], [2.49, 8.13, 11.28], [3.99, 6.48, 11.66], [2.47, 4.86, 11.98], [3.72, 3.0, 12.18], [2.49, 1.57, 12.62], [0.98, 8.64, 12.94], [0.0, 6.99, 13.26], [1.24, 5.57, 13.72], [0.0, 3.69, 13.9], [1.51, 2.05, 14.22], [0.0, 0.4, 14.54], [3.73, 7.25, 14.73], [2.49, 5.82, 15.19], [3.47, 4.18, 15.51], [2.49, 2.53, 15.83], [3.73, 1.11, 16.29], [0.0, 7.95, 16.47], [1.51, 6.31, 16.79], [0.0, 4.66, 17.12], [1.24, 2.79, 17.3], [0.0, 1.37, 17.76], [3.47, 8.43, 18.08], [2.49, 6.79, 18.4], [3.73, 5.37, 18.86], [2.49, 3.49, 19.04], [4.01, 1.87, 19.37], [2.53, 0.2, 19.62], [1.24, 7.05, 19.88], [4.96, 5.63, 20.35], [1.01, 4.0, 20.7], [0.03, 2.35, 20.97], [1.3, 0.89, 21.35], [2.53, 7.78, 21.59], [3.97, 6.12, 21.95], [2.41, 4.51, 22.44], [3.74, 2.61, 22.45], [2.56, 1.12, 22.83], [1.1, 8.25, 23.22], [4.91, 6.73, 23.54], [1.11, 5.39, 24.22], [0.38, 3.35, 23.88], [1.46, 1.46, 24.33], [0.72, 16.51, 24.19], [3.7, 11.73, 6.86], [2.9, 10.56, 7.87], [3.44, 8.76, 7.66], [0.24, 16.1, 8.69], [1.23, 14.53, 8.57], [4.86, 12.61, 8.58], [1.53, 10.99, 9.1], [4.92, 9.39, 9.34], [3.63, 16.22, 9.58], [2.47, 14.67, 10.05], [3.49, 13.09, 10.35], [2.46, 11.47, 10.71], [3.72, 10.04, 11.15], [0.01, 16.85, 11.28], [1.51, 15.2, 11.66], [4.96, 13.58, 11.98], [1.23, 11.71, 12.18], [0.0, 10.28, 12.62], [3.47, 17.35, 12.94], [2.49, 15.7, 13.26], [3.73, 14.28, 13.72], [2.49, 12.41, 13.9], [3.99, 10.76, 14.22], [2.49, 9.12, 14.54], [1.24, 15.96, 14.73], [0.0, 14.54, 15.19], [0.98, 12.89, 15.51], [0.0, 11.25, 15.83], [1.24, 9.82, 16.29], [2.49, 16.67, 16.47], [3.99, 15.02, 16.79], [2.49, 13.38, 17.12], [3.73, 11.5, 17.3], [2.49, 10.08, 17.76], [0.98, 17.15, 18.08], [0.0, 15.5, 18.4], [1.24, 14.08, 18.86], [0.0, 12.21, 19.04], [1.52, 10.59, 19.37], [0.04, 8.92, 19.63], [3.73, 15.76, 19.88], [2.47, 14.33, 20.34], [3.5, 12.71, 20.68], [2.51, 11.07, 20.98], [3.79, 9.64, 21.36], [0.02, 16.47, 21.61], [1.48, 14.8, 21.94], [4.84, 13.24, 22.49], [1.24, 11.35, 22.47], [0.06, 9.85, 22.84], [3.54, 16.92, 23.26], [2.36, 15.41, 23.56], [3.55, 14.04, 24.23], [2.91, 11.96, 23.9], [4.07, 10.13, 24.47], [3.32, 7.83, 24.3], [2.43, 7.75, 39.23], [4.13, 7.71, 38.65], [1.55, 6.29, 38.66], [4.1, 4.9, 38.67], [4.91, 9.21, 37.58], [4.91, 6.28, 37.46], [0.71, 7.78, 36.34], [3.29, 9.22, 36.33], [3.25, 6.23, 36.32], [2.42, 7.73, 35.29], [4.9, 9.19, 35.03], [1.64, 9.1, 33.98], [4.0, 7.73, 33.98], [1.64, 6.36, 33.98], [4.9, 6.27, 32.96], [2.42, 7.73, 32.66], [0.71, 4.91, 31.64], [3.33, 6.28, 31.64], [0.71, 7.65, 31.63], [4.91, 9.18, 30.63], [4.9, 6.29, 30.31], [1.65, 6.23, 29.32], [1.53, 9.14, 29.33], [4.12, 7.81, 29.28], [2.41, 7.7, 28.22], [4.96, 9.19, 28.01], [3.24, 6.31, 26.97], [0.83, 7.7, 26.95], [3.21, 9.14, 27.11], [4.9, 6.33, 26.13], [4.91, 3.39, 39.23], [1.64, 3.35, 38.65], [4.03, 1.93, 38.66], [1.61, 0.54, 38.67], [2.42, 4.85, 37.58], [2.43, 1.92, 37.46], [3.2, 3.42, 36.34], [0.8, 4.86, 36.33], [0.76, 1.87, 36.32], [4.91, 3.37, 35.29], [2.41, 4.83, 35.03], [4.12, 4.74, 33.98], [1.51, 3.37, 33.98], [4.12, 2.0, 33.98], [2.42, 1.92, 32.96], [4.91, 3.38, 32.66], [3.2, 0.55, 31.64], [0.84, 1.92, 31.64], [3.2, 3.29, 31.63], [2.41, 4.82, 30.63], [2.4, 1.92, 30.31], [4.12, 1.87, 29.3], [3.97, 4.81, 29.33], [1.61, 3.46, 29.3], [4.87, 3.43, 28.24], [2.4, 4.85, 27.99], [0.71, 1.97, 27.13], [3.3, 3.41, 26.94], [0.67, 4.82, 27.11], [2.39, 1.9, 26.43], [2.43, 16.47, 39.23], [4.13, 16.42, 38.65], [1.55, 15.01, 38.66], [4.1, 13.62, 38.67], [4.91, 0.49, 37.58], [4.91, 15.0, 37.46], [0.71, 16.49, 36.34], [3.29, 0.5, 36.33], [3.25, 14.94, 36.32], [2.42, 16.45, 35.29], [4.9, 0.47, 35.03], [1.64, 0.39, 33.98], [4.0, 16.45, 33.98], [1.64, 15.08, 33.98], [4.9, 14.99, 32.96], [2.42, 16.45, 32.66], [0.71, 13.62, 31.64], [3.33, 15.0, 31.64], [0.71, 16.36, 31.63], [4.91, 0.46, 30.63], [4.89, 15.0, 30.31], [1.65, 14.9, 29.32], [1.52, 0.43, 29.31], [4.05, 16.52, 29.33], [2.39, 16.37, 28.2], [4.89, 0.42, 28.06], [3.31, 15.1, 27.03], [0.77, 16.42, 27.04], [3.22, 0.4, 27.02], [4.94, 14.93, 26.15], [4.91, 12.11, 39.23], [1.64, 12.06, 38.65], [4.03, 10.65, 38.66], [1.61, 9.26, 38.67], [2.42, 13.57, 37.58], [2.43, 10.64, 37.46], [3.2, 12.13, 36.34], [0.8, 13.58, 36.33], [0.76, 10.58, 36.32], [4.91, 12.09, 35.29], [2.41, 13.54, 35.03], [4.12, 13.46, 33.98], [1.51, 12.09, 33.98], [4.12, 10.72, 33.98], [2.42, 10.63, 32.96], [4.91, 12.09, 32.66], [3.2, 9.27, 31.64], [0.84, 10.64, 31.64], [3.2, 12.01, 31.63], [2.42, 13.53, 30.63], [2.43, 10.63, 30.3], [4.16, 10.58, 29.31], [4.02, 13.51, 29.29], [1.64, 12.18, 29.31], [0.01, 12.08, 28.24], [2.43, 13.6, 28.0], [0.83, 10.69, 27.03], [3.33, 12.07, 27.07], [0.78, 13.46, 26.92], [2.53, 10.64, 26.29]], "largest_force_eV_per_A": 0.056}, "notes_on_the_results": {"warnings": ["The joined cell has rearranged, moving an atom of Cu in CuBS₂ by 1.3 Å, and another search could end elsewhere."]}, "run_times": ["structure search with the learned potential PET-MAD and D3 (232 atoms): 487 s on 16 vCPUs (AMD EPYC).", "r²SCAN+rVV10 potentials and edges of a bulk crystal in our DFT code (8 atoms): 5 s on 16 vCPUs (AMD EPYC).", "HSE06 band edges of a bulk crystal in our DFT code (8 atoms): 9 s on 16 vCPUs (AMD EPYC).", "r²SCAN+rVV10 relaxation of a slab in our DFT code, 4 runs (112 to 232 atoms): 138 to 3,028 s each on 16 vCPUs (Intel Xeon).", "r²SCAN+rVV10 single point of a slab in our DFT code, 2 runs (232 atoms): 357 to 429 s each on 60 vCPUs (Intel Xeon).", "r²SCAN+rVV10 single point of a slab in our DFT code, 2 runs (112 atoms): 139 to 158 s each on 16 vCPUs (Intel Xeon).", "r²SCAN+rVV10 relaxation of a slab in our DFT code (120 atoms): 2,811 s on 16 vCPUs (Intel Xeon).", "r²SCAN+rVV10 single point of a slab in our DFT code (120 atoms): 868 s on 16 vCPUs (Intel Xeon)."]}